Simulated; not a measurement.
{"series": "Pairs of Li on a site of Ga with a defect on a site of O in β-Ga2O3, at the charge 0", "what_changes": "the partner", "about": "These values are gathered from the members' own records, and the series may have further members that aren't given here. A pair of members is compared in the methods that have both. The methods disagree on it if two put it in opposite orders, each by more than any stated margin, and it's otherwise too close to tell if one is within that margin. Signs are counted likewise. A percentage is null where the mean size is within the margin. Agreement between methods doesn't show that they're right.", "quantities": [{"quantity": "the relaxation volume, in Å³", "methods_and_checks": ["Plane-wave PAW DFT, from supercells' stresses, with each method on its own lattice. Against measurements, and as a share of their mean size, HSE06 missed the volumes of 12 dopants in Si, Ge, GaAs and diamond by 20% on average, the pressure shifts of 16 levels in Si, Ge, GaAs and InP by 19%, and the traceless dipoles of 6 defects in Si and diamond by 26%, with every clear sign right. Most of those levels' shifts are largely the band's own. No other host was checked, and so no oxide or nitride."], "members": [{"member": "Cl on a site of O", "HSE06": 9.2, "DD-r²SCAN": 9.1, "r²SCAN": 9.1}, {"member": "F on a site of O", "HSE06": 1.6, "DD-r²SCAN": 1.4, "r²SCAN": 1.2}, {"member": "S on a site of O", "HSE06": 8.1, "DD-r²SCAN": 7.4, "r²SCAN": 7.5}, {"member": "a vacancy of O", "HSE06": 1.5, "DD-r²SCAN": 1.4, "r²SCAN": 1.3}], "agreement": {"margin": 0.7, "all methods": {"on_each_member's_sign": {"agree": 4, "disagree": 0}, "on_each_pair's_order": {"agree": 5, "disagree": 0, "too_close_to_tell": 1}}, "DD-r²SCAN against HSE06": {"on_each_member's_sign": {"agree": 4, "disagree": 0}, "on_each_pair's_order": {"agree": 5, "disagree": 0, "too_close_to_tell": 1}, "mean_difference": -0.275, "mean_absolute_difference_as_percent_of_the_mean_size": 5.4, "mean_absolute_difference_in_changes_between_members_as_percent_of_their_mean_size": 6.4}, "r²SCAN against HSE06": {"on_each_member's_sign": {"agree": 4, "disagree": 0}, "on_each_pair's_order": {"agree": 5, "disagree": 0, "too_close_to_tell": 1}, "mean_difference": -0.325, "mean_absolute_difference_as_percent_of_the_mean_size": 6.4, "mean_absolute_difference_in_changes_between_members_as_percent_of_their_mean_size": 5.7}}}]}